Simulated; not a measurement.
{"material": "Fm-3m Au(111) on Pnma Cd₂GeAs₄(001)", "family": "metals on semiconductors and insulators", "design": {"substrate": "Cd2GeAs4", "film": "Au", "fit": 1}, "method": "One abrupt interface between two stoichiometric slabs in vacuum, at 0 K, with the film strained to the substrate. Indices are on the axes of each space group's standard setting. Each crystal was relaxed beforehand in r²SCAN+rVV10 in VASP. The learned potential PET-MAD ranked its faces and endings, and with D3 chose the arrangement, and but for magnetic metals and some other magnets set the film's thinning and inner displacements and each slab's far face, which DFT holds as they are. r²SCAN+rVV10 in our DFT code (PAW, 480 eV, dipole correction) relaxed up to 6 Å on each side of the interface, and the same atoms of each slab alone, for up to three pairs of endings. The values are those of the pair with the highest work of separation less the cost of its two cuts, which is the potential's less what the bare slabs gain in DFT. Band edges are those of the unstrained bulk crystals in HSE06, plus any spin–orbit shift, lined up by the atoms' potentials in each slab's middle, and followed to the interface along any field there. The spin–orbit shifts of Cd₂GeAs₄ are from r²SCAN in VASP.", "check_against_measurements": {"summary": "The barriers were compared with published measurements on 249 pairs, whatever face was measured and with a pair's two barriers related by its measured gap, and were 0.45 eV off for electrons and 0.53 for holes (root mean square), with the largest misses on wide gaps. Their differences between two substrates under one metal beat predicting none, though for electrons only narrowly without the gaps of over 5 eV, but those between two metals on one substrate didn't: they were 0.44 eV off against 0.38, though 70% of those measured at 0.2 eV or more had the right sign. The works were compared with those of 62 pairs, mostly from liquid drops on ceramics or glass and then raised by 28% (the median by which the solid metals' calculated surface energies exceed their liquids' measured surface tensions), and were 0.76 J/m² too high on average, most of all on nitrides, SiC and diamond, and their differences were worse than predicting none (1.04 against 0.54 J/m²). The dipole is unchecked. Where two metals' barriers were calculated to differ by 0.65 eV or more, the measured difference was typically a third of that, so a ranking of metals is the calculation's, and may not hold in real contacts. The 25 electron barriers that were calculated at 0.6 eV or less, with 1.5 eV or more for holes, were 0.5 eV too low on average. About a fifth of the library was added after this comparison: most of its magnets, ordered alloys and semimetals, every crystal of over 24 atoms, and those with Pr, Nd or a noble gas. Eleven electron barriers with those metals, seven of them Cr's, were then 0.77 eV off, or 0.43 without Cr on BN, which was 2.2 eV too low. Three more were stopped unfinished.", "properties": {"electron barrier": {"bar": "missed, with an error in a change of substrate of 0.63 eV, against a bar of 0.40 and 1.31 for predicting no change", "least_change_taken_as_resolved": "0.65 eV"}, "hole barrier": {"bar": "missed, with an error in a change of substrate of 0.80 eV, against a bar of 0.40 and 1.71 for predicting no change", "least_change_taken_as_resolved": "0.8 eV"}}, "failed": {"a barrier's change between two metals on one substrate": "an error of 0.44 eV, against a bar of 0.40 and 0.38 for predicting no change", "work of separation": "an error in a change of 1.04 J/m², against a bar of 0.45 and 0.54 for predicting no change"}}, "known_limit": "Against measurements of liquid metals on crystals with a gap, this method's works of separation did worse than predicting no change. They are those of ideal, clean faces, and can be many times the measured ones, above all on diamond, SiC and nitrides.", "warnings": ["Only those faces of Cd₂GeAs₄ that have small cells were tried, so it may have one of lower energy.", "Nothing tests how far the two crystals would react in time, or whether this interface could be grown. Other faces, endings or oxygen contents can give very different values."], "caution": "Some of these results are doubtful; see the notes after them.", "substrate": {"formula": "Cd2GeAs4", "space_group": "Pnma", "lattice_lengths_A": [7.23, 7.416, 12.73], "face": "(001)", "cells_in_the_ending": 1, "outer_planes_before_relaxing": "As₂, Cd₂ at 0.6 Å, GeAs at 1.2 Å, As at 1.7 Å", "on_the_relaxed_bare_face": "each element's outermost atom lies at a depth of 0.0 Å for As, 1.2 Å for Cd and 1.3 Å for Ge", "hse06_gap_eV": 0.73, "r2scan_rvv10_gap_without_spin_orbit_coupling_eV": 0.57, "spin_orbit_coupling_included": true, "bare_ionisation_energy_eV": 4.81, "bare_electron_affinity_eV": 4.08}, "film": {"formula": "Au", "space_group": "Fm-3m", "lattice_lengths_A": [4.112, 4.112, 4.112], "face": "(111)", "cells_in_the_ending": 1, "outer_planes_before_relaxing": "Au, Au at 2.4 Å", "note": "The lattice lengths are the unstrained crystal's, and the bare levels the strained film's.", "bare_work_function_eV": 5.26}, "fit": "15 cells of Au(111) on 2 of Cd₂GeAs₄(001), with [13-4] along [110], in 107.2 Å² and 187 atoms; the film is strained by −0.5% and −1.8% in the plane and +1.7% along its normal", "values": {"electron_barrier_eV": 0.62, "hole_barrier_eV": 0.12, "work_of_separation_J_per_m2": 1.18, "shortest_distance_across_A": 2.49, "interface_dipole_eV": 0.57}, "standard_errors": {"electron_barrier_eV": 0.2, "hole_barrier_eV": 0.2, "interface_dipole_eV": 0.2}, "definitions": {"electron_barrier_eV": "The substrate's conduction edge less the Fermi level.", "hole_barrier_eV": "The Fermi level less the substrate's valence edge.", "work_of_separation_J_per_m2": "The energy to part the interface into two relaxed slabs, with the film still strained.", "shortest_distance_across_A": "The shortest distance between an atom of the substrate and one of the film.", "interface_dipole_eV": "How far joining raises the film's levels against the substrate's, from where a common vacuum level puts them.", "standard_errors": "Rough allowances for tied endings, a field in a slab, charge in r²SCAN's bands or a semimetal's gap on the k-mesh. They aren't statistical, and leave out the method's own error."}, "search": ["the learned potential PET-MAD, with D3's dispersion, relaxed 32 placings, and has a work of separation of 1.14 J/m² for this one", "Cd₂GeAs₄ ends, before relaxing and in one cell of its face, in As₂, Cd₂ at 0.6 Å, GeAs at 1.2 Å, As at 1.7 Å"], "other_endings": [], "bonding": "shortest distance across 2.49 Å (Au–As, the film's atom first); contacts within 1.17 times their covalent radii and 0.7 Å of both atoms' shortest: Au–As 7.5 per nm² at 2.49–2.97 Å, Au–Cd 9.3 per nm² at 2.80–3.01 Å", "structure": {"cell_A": [[7.23, 7.416, 0.0], [-7.23, 7.416, 0.0], [0.0, 0.0, 50.4]], "symbols": "As As Cd Cd Ge As As As As Ge Cd Cd As As As As Cd Cd Ge As As As As Ge Cd Cd As As As As Cd Cd Ge As As As As Ge Cd Cd As As As As Cd Cd Ge As As As As Ge Cd Cd As As As As Cd Cd Ge As As As As Ge Cd Cd As As As As Cd Cd Ge As As As As Ge Cd Cd As As As As Cd Cd Ge As As As As Ge Cd Cd As As As As Cd Cd Ge As As As As Ge Cd Cd As As Au Au Au Au Au Au Au Au Au Au Au Au Au Au Au Au Au Au Au Au Au Au Au Au Au Au Au Au Au Au Au Au Au Au Au Au Au Au Au Au Au Au Au Au Au Au Au Au Au Au Au Au Au Au Au Au Au Au Au Au Au Au Au Au Au Au Au Au Au Au Au Au Au Au Au", "substrate_atoms": 112, "positions_from_the_learned_potential_A": [[0.28, 3.78, 7.41], [0.27, 7.35, 7.41], [2.63, 7.42, 8.55], [2.63, 3.7, 8.56], [-0.47, 9.27, 8.72], [-0.75, 12.98, 8.76], [-2.85, 9.27, 9.29], [2.92, 5.56, 10.46], [0.81, 1.85, 10.84], [0.54, 5.56, 10.87], [-2.92, 7.63, 11.49], [-2.92, 10.92, 11.49], [-0.33, 11.04, 12.06], [-0.33, 7.5, 12.07], [3.29, 3.61, 13.95], [-3.94, 7.51, 13.95], [-6.56, 7.61, 14.52], [0.67, 3.52, 14.52], [4.19, 5.56, 15.12], [-2.79, 9.27, 15.19], [-0.68, 12.98, 15.66], [0.68, 1.85, 16.69], [2.79, 5.56, 17.15], [-4.19, 9.27, 17.23], [6.56, 7.23, 17.83], [-0.67, 11.31, 17.83], [-3.29, 11.22, 18.4], [3.94, 7.32, 18.4], [0.33, 3.81, 20.31], [0.33, 7.32, 20.31], [2.95, 7.23, 20.88], [2.95, 3.9, 20.88], [-0.58, 9.27, 21.49], [-0.83, 12.98, 21.56], [-2.94, 9.27, 22.03], [2.94, 5.56, 23.05], [0.83, 1.85, 23.52], [0.58, 5.56, 23.59], [-2.95, 7.61, 24.19], [-2.95, 10.93, 24.19], [-0.33, 11.03, 24.77], [-0.33, 7.51, 24.77], [3.27, 3.65, 26.64], [-3.98, 7.48, 26.62], [-6.6, 7.59, 27.26], [0.64, 3.61, 27.26], [4.19, 5.56, 27.87], [-2.78, 9.25, 27.77], [-0.65, 12.97, 28.39], [0.68, 1.91, 29.38], [2.85, 5.55, 29.97], [-4.16, 9.3, 29.77], [-0.25, 14.53, 30.66], [-0.26, 11.42, 30.66], [-3.04, 11.13, 30.92], [4.19, 7.39, 30.9], [0.28, 11.2, 7.41], [-6.96, 7.35, 7.41], [-4.6, 7.42, 8.55], [2.63, 11.12, 8.56], [-0.47, 1.86, 8.72], [-0.75, 5.56, 8.76], [4.38, 9.27, 9.29], [-4.31, 5.56, 10.46], [0.81, 9.27, 10.84], [0.54, 12.98, 10.87], [4.31, 7.63, 11.49], [-2.92, 3.51, 11.49], [-0.33, 3.62, 12.06], [6.9, 7.5, 12.07], [3.29, 11.03, 13.95], [3.29, 7.51, 13.95], [0.67, 7.61, 14.52], [0.67, 10.93, 14.52], [-3.04, 5.56, 15.12], [4.44, 9.27, 15.19], [-0.68, 5.56, 15.66], [0.68, 9.27, 16.69], [-4.44, 5.56, 17.15], [3.04, 9.27, 17.23], [-0.67, 7.23, 17.83], [-0.67, 3.9, 17.83], [-3.29, 3.81, 18.4], [-3.29, 7.32, 18.4], [0.33, 11.22, 20.31], [-6.91, 7.32, 20.31], [-4.28, 7.23, 20.88], [2.95, 11.31, 20.88], [-0.58, 1.85, 21.49], [-0.83, 5.56, 21.56], [4.29, 9.27, 22.03], [-4.29, 5.56, 23.05], [0.83, 9.27, 23.52], [0.58, 12.98, 23.59], [4.28, 7.61, 24.19], [-2.95, 3.52, 24.19], [-0.33, 3.61, 24.77], [6.91, 7.51, 24.77], [3.26, 11.06, 26.62], [3.26, 7.46, 26.64], [0.64, 7.51, 27.26], [0.64, 10.95, 27.25], [-3.04, 5.56, 27.83], [4.46, 9.27, 27.76], [-0.7, 5.56, 28.52], [0.68, 9.21, 29.38], [-4.49, 5.55, 29.8], [3.07, 9.22, 29.76], [-0.54, 7.22, 30.8], [-0.54, 3.91, 30.79], [-3.39, 3.72, 31.05], [-3.39, 7.38, 31.06], [0.98, 1.45, 42.99], [0.97, 3.1, 40.51], [-0.47, 2.28, 38.1], [0.98, 1.45, 35.62], [0.92, 3.08, 33.14], [-4.81, 6.39, 42.99], [-4.81, 8.04, 40.51], [-6.26, 7.22, 38.1], [-4.85, 6.41, 35.67], [-4.91, 7.99, 33.11], [-3.36, 3.92, 42.99], [-3.36, 5.57, 40.51], [2.42, 12.17, 38.1], [-3.38, 3.92, 35.7], [-3.41, 5.59, 33.39], [5.31, 8.87, 42.99], [-1.92, 3.1, 40.51], [3.86, 9.69, 38.1], [5.3, 8.86, 35.69], [-1.91, 3.07, 33.31], [-0.47, 13.81, 42.99], [-0.47, 0.62, 40.51], [5.31, 7.22, 38.1], [-0.47, 13.8, 35.69], [-0.51, 0.63, 33.27], [0.98, 11.34, 42.99], [0.97, 12.98, 40.51], [-0.47, 12.17, 38.1], [0.99, 11.36, 35.63], [0.82, 12.98, 32.92], [2.42, 8.87, 42.99], [2.42, 10.51, 40.51], [0.97, 9.69, 38.1], [2.4, 8.89, 35.61], [2.36, 10.58, 33.12], [3.87, 6.39, 42.99], [3.87, 8.04, 40.51], [2.42, 7.22, 38.1], [3.83, 6.4, 35.72], [3.74, 8.0, 33.28], [-1.92, 11.34, 42.99], [5.31, 5.57, 40.51], [3.86, 4.75, 38.1], [-1.93, 11.34, 35.71], [5.27, 5.57, 33.34], [-0.47, 8.87, 42.99], [-0.47, 10.51, 40.51], [-1.92, 9.69, 38.1], [-0.47, 8.88, 35.7], [-0.48, 10.5, 33.27], [0.98, 6.39, 42.99], [0.97, 8.04, 40.51], [-0.47, 7.22, 38.1], [0.95, 6.4, 35.69], [0.93, 8.05, 33.13], [2.42, 3.92, 42.99], [2.42, 5.57, 40.51], [0.97, 4.75, 38.1], [2.39, 3.92, 35.69], [2.32, 5.56, 33.27], [-3.36, 8.87, 42.99], [-3.36, 10.51, 40.51], [-4.81, 9.69, 38.1], [-3.39, 8.88, 35.65], [-3.48, 10.53, 33.3], [-1.92, 6.39, 42.99], [-1.92, 8.04, 40.51], [-3.37, 7.22, 38.1], [-1.91, 6.4, 35.7], [-1.9, 8.09, 33.31], [-0.47, 3.92, 42.99], [-0.47, 5.57, 40.51], [-1.92, 4.75, 38.1], [-0.48, 3.93, 35.69], [-0.48, 5.56, 33.13]], "relaxed_positions_A": [[0.28, 3.78, 7.41], [0.27, 7.35, 7.41], [2.63, 7.42, 8.55], [2.63, 3.7, 8.56], [-0.47, 9.27, 8.72], [-0.75, 12.98, 8.76], [-2.85, 9.27, 9.29], [2.92, 5.56, 10.46], [0.81, 1.85, 10.84], [0.54, 5.56, 10.87], [-2.92, 7.63, 11.49], [-2.92, 10.92, 11.49], [-0.33, 11.04, 12.06], [-0.33, 7.5, 12.07], [3.29, 3.61, 13.95], [-3.94, 7.51, 13.95], [-6.56, 7.61, 14.52], [0.67, 3.52, 14.52], [4.19, 5.56, 15.12], [-2.79, 9.27, 15.19], [-0.68, 12.98, 15.66], [0.68, 1.85, 16.69], [2.79, 5.56, 17.15], [-4.19, 9.27, 17.23], [6.56, 7.23, 17.83], [-0.67, 11.31, 17.83], [-3.29, 11.22, 18.4], [3.94, 7.32, 18.4], [0.33, 3.81, 20.31], [0.33, 7.32, 20.31], [2.95, 7.23, 20.88], [2.95, 3.9, 20.88], [-0.58, 9.27, 21.49], [-0.83, 12.98, 21.56], [-2.94, 9.27, 22.03], [2.94, 5.56, 23.05], [0.83, 1.85, 23.52], [0.58, 5.56, 23.59], [-2.95, 7.61, 24.19], [-2.95, 10.93, 24.19], [-0.33, 11.03, 24.77], [-0.33, 7.51, 24.77], [3.26, 3.64, 26.66], [-3.97, 7.48, 26.64], [-6.6, 7.62, 27.26], [0.63, 3.57, 27.27], [4.21, 5.56, 27.87], [-2.78, 9.25, 27.79], [-0.64, 12.97, 28.38], [0.67, 1.9, 29.45], [2.88, 5.55, 29.98], [-4.17, 9.29, 29.81], [-0.27, 14.52, 30.7], [-0.29, 11.41, 30.7], [-3.05, 11.13, 30.95], [4.19, 7.4, 30.94], [0.28, 11.2, 7.41], [-6.96, 7.35, 7.41], [-4.6, 7.42, 8.55], [2.63, 11.12, 8.56], [-0.47, 1.86, 8.72], [-0.75, 5.56, 8.76], [4.38, 9.27, 9.29], [-4.31, 5.56, 10.46], [0.81, 9.27, 10.84], [0.54, 12.98, 10.87], [4.31, 7.63, 11.49], [-2.92, 3.51, 11.49], [-0.33, 3.62, 12.06], [6.9, 7.5, 12.07], [3.29, 11.03, 13.95], [3.29, 7.51, 13.95], [0.67, 7.61, 14.52], [0.67, 10.93, 14.52], [-3.04, 5.56, 15.12], [4.44, 9.27, 15.19], [-0.68, 5.56, 15.66], [0.68, 9.27, 16.69], [-4.44, 5.56, 17.15], [3.04, 9.27, 17.23], [-0.67, 7.23, 17.83], [-0.67, 3.9, 17.83], [-3.29, 3.81, 18.4], [-3.29, 7.32, 18.4], [0.33, 11.22, 20.31], [-6.91, 7.32, 20.31], [-4.28, 7.23, 20.88], [2.95, 11.31, 20.88], [-0.58, 1.85, 21.49], [-0.83, 5.56, 21.56], [4.29, 9.27, 22.03], [-4.29, 5.56, 23.05], [0.83, 9.27, 23.52], [0.58, 12.98, 23.59], [4.28, 7.61, 24.19], [-2.95, 3.52, 24.19], [-0.33, 3.61, 24.77], [6.91, 7.51, 24.77], [3.26, 11.05, 26.64], [3.26, 7.47, 26.66], [0.63, 7.54, 27.27], [0.64, 10.92, 27.26], [-3.02, 5.56, 27.84], [4.45, 9.27, 27.79], [-0.69, 5.56, 28.53], [0.67, 9.21, 29.45], [-4.46, 5.55, 29.85], [3.06, 9.24, 29.81], [-0.48, 7.19, 30.86], [-0.48, 3.92, 30.86], [-3.34, 3.73, 31.08], [-3.35, 7.37, 31.09], [0.98, 1.51, 42.99], [0.97, 3.15, 40.52], [-0.47, 2.34, 38.1], [0.99, 1.47, 35.66], [0.94, 3.07, 33.2], [-4.81, 6.45, 42.99], [-4.81, 8.1, 40.52], [-6.26, 7.28, 38.1], [-4.84, 6.42, 35.69], [-4.91, 7.96, 33.11], [-3.36, 3.98, 42.99], [-3.36, 5.63, 40.52], [2.42, 12.22, 38.1], [-3.39, 3.93, 35.72], [-3.38, 5.57, 33.42], [5.31, 8.92, 42.99], [-1.92, 3.15, 40.52], [3.86, 9.75, 38.1], [5.3, 8.87, 35.71], [-1.9, 3.07, 33.36], [-0.47, 13.87, 42.99], [-0.47, 0.68, 40.52], [5.31, 7.28, 38.1], [-0.45, 13.82, 35.74], [-0.48, 0.61, 33.34], [0.98, 11.4, 42.99], [0.97, 13.04, 40.52], [-0.47, 12.22, 38.1], [1.0, 11.39, 35.65], [0.82, 12.97, 32.85], [2.42, 8.92, 42.99], [2.42, 10.57, 40.52], [0.97, 9.75, 38.1], [2.4, 8.91, 35.63], [2.35, 10.58, 33.12], [3.87, 6.45, 42.99], [3.87, 8.1, 40.52], [2.42, 7.28, 38.1], [3.84, 6.41, 35.74], [3.79, 8.01, 33.32], [-1.92, 11.4, 42.99], [5.31, 5.63, 40.52], [3.86, 4.81, 38.1], [-1.92, 11.35, 35.75], [5.29, 5.56, 33.42], [-0.47, 8.92, 42.99], [-0.47, 10.57, 40.52], [-1.92, 9.75, 38.1], [-0.46, 8.9, 35.73], [-0.46, 10.49, 33.34], [0.98, 6.45, 42.99], [0.97, 8.1, 40.52], [-0.47, 7.28, 38.1], [0.96, 6.43, 35.72], [0.96, 8.03, 33.2], [2.42, 3.98, 42.99], [2.42, 5.63, 40.52], [0.97, 4.81, 38.1], [2.39, 3.94, 35.72], [2.35, 5.55, 33.31], [-3.36, 8.92, 42.99], [-3.36, 10.57, 40.52], [-4.81, 9.75, 38.1], [-3.39, 8.88, 35.66], [-3.44, 10.5, 33.34], [-1.92, 6.45, 42.99], [-1.92, 8.1, 40.52], [-3.37, 7.28, 38.1], [-1.92, 6.41, 35.73], [-1.87, 8.06, 33.35], [-0.47, 3.98, 42.99], [-0.47, 5.63, 40.52], [-1.92, 4.81, 38.1], [-0.48, 3.95, 35.72], [-0.46, 5.55, 33.19]], "largest_force_eV_per_A": 0.012}, "notes_on_the_results": {"warnings": ["The Fermi level has reached r²SCAN's own valence band, whose carriers hold it back, so the barriers are less sure. The edges are read just behind the relaxed atoms.", "The comparison with measurements had no search of the whole zone, and took every spin–orbit shift from r²SCAN, so it doesn't test how the edges of Cd₂GeAs₄ are found here."]}, "run_times": ["structure search with the learned potential PET-MAD and D3 (187 atoms): 486 s on 16 vCPUs (AMD EPYC).", "r²SCAN+rVV10 potentials and edges of a bulk crystal in our DFT code (28 atoms): 20 s on 16 vCPUs (AMD EPYC).", "HSE06 band edges of a bulk crystal in our DFT code (28 atoms): 53 s on 60 vCPUs (AMD EPYC).", "r²SCAN+rVV10 relaxation of a slab in our DFT code, 3 runs (75 to 187 atoms): 114 to 1,061 s each on 16 vCPUs (AMD EPYC, Intel Xeon).", "r²SCAN+rVV10 single point of a slab in our DFT code (187 atoms): 671 s on 60 vCPUs (Intel Xeon).", "r²SCAN+rVV10 single point of a slab in our DFT code, 2 runs (75 to 112 atoms): 296 to 630 s each on 16 vCPUs (Intel Xeon).", "HSE06 band edges of Cd₂GeAs₄, at listed points and over the zone, in our DFT code (28 atoms): 30 s on 16 vCPUs (AMD EPYC)."]}